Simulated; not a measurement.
{"formula": "BaAgSbSe3", "space_group": "C2/c", "property": "effective masses", "method": {"name": "r²SCAN+rVV10 without spin–orbit coupling or phonons, as the bare bands' conductivity masses, averaged over each edge's carriers at 300 K", "program": "The DFT code and BoltzTraP2 26.3.1", "known_error": "In our tests against HSE06 with spin–orbit coupling, r²SCAN's mean masses were 8% off for the electrons of 12 semiconductors and 13% off for the holes of nine, which were mostly too light."}, "notes": ["A carrier's mass is the harmonic mean over directions.", "The distance to the next band is the least at one k-point, among the states within 0.1 eV of the edge.", "Spin–orbit coupling splits a degenerate valence top, and can make the holes' density-of-states mass lighter.", "Coordinates of k are in the reciprocal axes of the conventional cell.", "The remaining notes are on the crystal's structure and ground state.", "r²SCAN+rVV10 puts Cu's and Ag's filled d levels too high, so such a compound's gap is typically 0.6 to 1.1 eV too narrow, and can close."], "structure": {"cell": {"a": 9.806, "b": 8.183, "c": 17.863, "beta": 101.87}, "sites": [["Ag", "4e", 0, 0.0575, 0.25], ["Ag", "4e", 0, 0.6952, 0.25], ["Ba", "8f", 0.1725, 0.3762, 0.1102], ["Sb", "8f", 0.1735, 0.1509, 0.5782], ["Se", "8f", 0.0216, 0.041, 0.3969], ["Se", "8f", 0.1325, 0.4382, 0.9169], ["Se", "8f", 0.2392, 0.2758, 0.716]], "relaxed_in": "r²SCAN+rVV10", "starting_structure": "a guess, made by putting other elements into another crystal's structure, and relaxing or resizing it with learned potentials"}, "values": {"electron_mass_mₑ": 0.68, "electron_masses_by_direction_mₑ": {"at 9° from a": 0.39, "along b": 0.78, "at 9° from the normal to the ab plane": 1.7}, "electron_density_of_states_mass_mₑ": 2.0, "effective_density_of_conduction_states_at_300_K_per_cm3": 7.1e+19, "conduction_bottom_at": "zone-boundary point k = (0.5, 0.5, −0.5)", "distance_to_the_next_conduction_band_eV": 0.0, "hole_mass_mₑ": 1.5, "hole_masses_by_direction_mₑ": {"at 5° from c": 1.0, "at 5° from the normal to the bc plane": 1.8, "along b": 1.9}, "hole_density_of_states_mass_mₑ": 2.6, "effective_density_of_valence_states_at_300_K_per_cm3": 1e+20, "valence_top_at": "zone-boundary point k = (1, 0, −0.5)", "distance_to_the_next_valence_band_eV": 0.0}, "ground_state": {"method": "r²SCAN+rVV10", "program": "dft", "energy_above_hull_meV_per_atom": 6, "magnetic_order": "none"}, "notes_on_the_results": {"notes": ["Two bands meet at the valence top, to within 5 meV."]}, "run_times": {"this_property": ["r²SCAN+rVV10 single point with band energies, 6 runs (24 atoms, 15 k-points): from 20 s (bands at 30 k-points) to 2.9 min (bands at 320 k-points) on 16 vCPUs (AMD EPYC), summing to 11 min.", "r²SCAN+rVV10 single point with band energies (24 atoms, 15 k-points, bands at 1 k-point): 23 s on 4 vCPUs (AMD EPYC).", "BoltzTraP2, band interpolation and Boltzmann transport (24 atoms, 8 bands, 661 irreducible k-points): 21 s on 4 vCPUs (AMD EPYC).", "Together these used 3.0 vCPU-hours."]}}